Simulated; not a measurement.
{"property": "nucleation of a metal on a surface: a small cluster, flat against heaped", "metal": "Mn", "atoms": 5, "substrate": "graphene", "series": ["Mn clusters on graphene, by the number of atoms", "Clusters of 5 atoms on graphene, by the metal", "Clusters of 5 Mn atoms, by the substrate"], "slab": "It's one free-standing layer. Its cell has 50 atoms.", "method": "Plane-wave PAW DFT, with a dipole correction, a 4×4 k-mesh and 0.05 eV of Gaussian smearing, from which the energies are extrapolated to none. r²SCAN+rVV10 (cutoff 510 eV) chose the structures. PBEsol (420 eV) and rev-vdW-DF2 (420 eV) relaxed those again wherever they give a value, with no wider search. Each of these has its own lattice constant. In the DFT code each final energy had a search for lower electronic states with collinear spins, which doesn't try every magnetic order. There is no spin–orbit, zero-point or thermal term, and no vibrations were calculated. The free atom is in each method's lowest state, which needn't be the real atom's.", "search": "The learned potentials PET-MAD-S v1.6.0 and PET-OMat-S v1.0.0 (with D3) and a third one relaxed 470 random, grown and altered starts, and any that split or came within 4.3 Å of its periodic image was dropped. r²SCAN+rVV10 at 450 eV on a 2×2 k-mesh shifted off Γ began to relax 20 of their low structures, and went on with 8, of which 4 had the full settings. A potential also chose some of the relaxations' steps, but every structure here ends on DFT's own forces (at most 0.06 eV/Å, or 0.08 in the other relaxed methods).", "definitions": "A cluster is heaped if an atom sits on top of others, or stands over 1.2 Å above one and clearly further from the slab, so an upright one counts. Any other is called flat, and can be tilted, puckered or even three-dimensional. Either may be a saddle. One under which a bond of the slab has parted counts apart, as reacted. Reactions, alloying and defects weren't searched for. But for their difference, the energies are of the lower of flat and heaped, and a positive binding is a gain.", "known_errors": "This method missed our own marks against measurements. In r²SCAN+rVV10, dimers' binding on metals had a median error of 47% (0.09 eV; always guessing the measured median gives 34%), too strong in 6 of 14, with the right sign in 10 of 11 changes over 0.1 eV. Lone atoms' binding, nearly all on metals, had a median error of 26% (0.53 eV; always guessing the measured median gives 15%), too strong in 21 of 26, with the right sign in 48 of 62 changes over 0.1 eV. Whether the flat cluster of six is the lower gave the observed wetting in 50 of 59 pairs, and wrongly said 'wets' in 9 and 'does not wet' in 0, while guessing that metals alone are wetted gets 50. No nitride, silica or passivated face was among these. A search of twice the effort from another seed, on 25 random pairs of this sort, ended over 0.1 eV lower for 8 of 129 structures and as much higher for 1 (by at most 1.2 eV, or 11% of that one's binding against free atoms). It found 6 forms that the first hadn't, and missed 3. With a denser mesh (and a metal one layer thicker) or a wider sheet, the binding per atom of 12 clusters of four against free atoms moved by at most 0.09 eV (2%). Heaped less flat moved by at most 0.11 eV (10% of its mean size), but for one case whose new search missed the lowest heap, by 2.0 eV.", "energies_eV": {"heaped less flat, for the whole cluster (positive if flat is lower)": {"r²SCAN+rVV10": -1.17}, "binding per atom, against lone adatoms": {"r²SCAN+rVV10": 1.06, "PBEsol": 1.59, "rev-vdW-DF2": 1.41}, "binding of the last atom, against a lone adatom": {"r²SCAN+rVV10": 1.78, "PBEsol": 2.26, "rev-vdW-DF2": 1.92}, "binding per atom, against free atoms": {"r²SCAN+rVV10": 1.47, "PBEsol": 2.07, "rev-vdW-DF2": 1.6}, "binding against two clusters, of 3 and 2 atoms": {"r²SCAN+rVV10": 2.3, "PBEsol": 2.92, "rev-vdW-DF2": 2.62}}, "agreement_on_the_sign": {"binding per atom, against lone adatoms": "all 3 methods agree"}, "changes_of_form": ["In PBEsol the flat cluster became heaped.", "In rev-vdW-DF2 the flat cluster became heaped.", "Of the flat structures that r²SCAN+rVV10 followed, 3 became heaped. So the one that is given may be barely stable, or a saddle."], "structures_in_r²SCAN+rVV10": {"surface_cell_ang": [[12.27, 0.0], [6.14, 10.63]], "flat": {"shape": "three-dimensional", "raised_atoms": 0, "distances_between_neighbours_ang": [2.62, 2.67, 2.68, 2.72, 2.72, 2.84], "each_atom's_nearest_in_the_slab_ang": ["C 2.76, C 3.01, C 3.09, C 3.10", "C 2.65, C 2.98, C 3.00, C 3.01", "C 2.38, C 2.40, C 2.42, C 2.44, C 2.46, C 2.46", "C 2.38, C 2.40, C 2.43, C 2.47, C 2.48, C 2.49", "C 2.47, C 2.48, C 2.49, C 2.49, C 2.50, C 2.52"], "heights_over_the_clean_slab's_highest_atom_but_H_ang": [2.56, 2.54, 1.91, 1.93, 1.96], "largest_move_of_a_slab_atom_but_H_ang": 0.19, "bader_charge_e": 1.85, "atoms'_Hirshfeld_moments_muB": [4.8, 5.1, -4.1, -4.1, -4.7], "moment_of_the_cell_muB": -1.9, "work_function_eV": 3.62, "binding_within_the_cluster_lifted_off_and_frozen_eV": 4.21, "binding_of_that_frozen_cluster_to_the_slab_eV": 1.97, "distance_to_its_periodic_image_ang": 7.7, "atoms_from_its_middle_ang": ["Mn 0.55 -0.32 0.38", "Mn -1.91 1.10 0.36", "Mn -1.80 -1.50 -0.27", "Mn 0.40 2.32 -0.25", "Mn 2.76 -1.60 -0.22"], "nearest_slab_atoms_ang": ["C 0.46 1.18 -2.34", "C -0.77 -0.95 -2.34", "C -0.78 1.89 -2.30", "C -2.01 -0.23 -2.30", "C -0.77 -2.38 -2.27", "C 1.70 1.89 -2.26", "C -1.99 -3.08 -2.12", "C -3.23 -2.36 -2.08", "C -3.24 -0.94 -2.19", "C 1.68 -0.95 -2.34", "C -0.78 3.31 -2.19", "C 1.69 3.31 -2.12", "C 1.68 -2.38 -2.31", "C 4.14 -2.37 -2.14", "C 0.45 4.02 -2.08", "C 2.91 -3.08 -2.22", "C 2.92 -0.23 -2.31", "C 4.15 -0.94 -2.21", "C -2.01 1.19 -2.29", "C 0.46 -0.24 -2.38", "C -3.23 1.89 -2.22"]}, "heaped": {"shape": "three-dimensional", "raised_atoms": 2, "distances_between_neighbours_ang": [2.52, 2.59, 2.59, 2.63, 2.63, 2.68, 2.73, 2.74, 2.84], "each_atom's_nearest_in_the_slab_ang": ["C 2.36, C 2.37, C 2.42, C 2.45, C 2.50, C 2.53", "C 4.06", "C 2.36, C 2.37, C 2.40, C 2.45, C 2.48, C 2.52", "C 2.33, C 2.36, C 2.38, C 2.47, C 2.48, C 2.57", "C 3.48"], "heights_over_the_clean_slab's_highest_atom_but_H_ang": [1.96, 4.01, 1.96, 1.94, 3.26], "largest_move_of_a_slab_atom_but_H_ang": 0.04, "bader_charge_e": 1.45, "atoms'_Hirshfeld_moments_muB": [3.8, -4.7, 3.8, 4.2, -5.0], "moment_of_the_cell_muB": 1.8, "work_function_eV": 3.41, "binding_within_the_cluster_lifted_off_and_frozen_eV": 5.77, "binding_of_that_frozen_cluster_to_the_slab_eV": 1.57, "distance_to_its_periodic_image_ang": 9.0, "atoms_from_its_middle_ang": ["Mn 1.34 -0.30 -0.66", "Mn -0.01 0.64 1.39", "Mn -1.33 -0.31 -0.67", "Mn -0.01 2.08 -0.69", "Mn 0.01 -2.10 0.64"], "nearest_slab_atoms_ang": ["C 0.00 3.30 -2.67", "C -2.47 -0.98 -2.63", "C 2.46 -0.98 -2.63", "C -1.24 2.59 -2.64", "C 2.47 0.45 -2.61", "C -2.47 0.45 -2.61", "C 1.23 2.59 -2.64", "C -1.24 -1.69 -2.64", "C 1.23 -1.69 -2.64", "C 1.24 1.16 -2.62", "C -1.24 1.16 -2.62", "C 0.00 -0.98 -2.65", "C 0.00 0.45 -2.67", "C 0.00 4.72 -2.66", "C -3.70 -1.69 -2.62", "C 3.69 -1.69 -2.62", "C -2.47 3.29 -2.63", "C 2.46 3.29 -2.63", "C 3.69 1.16 -2.60", "C -3.70 1.16 -2.60"]}}, "lone_adatom": {"binding_against_the_free_atom_eV": {"r²SCAN+rVV10": 0.41, "PBEsol": 0.48, "rev-vdW-DF2": 0.2}, "in_r²SCAN+rVV10": {"each_atom's_nearest_in_the_slab_ang": ["C 2.49, C 2.50, C 2.50, C 2.50, C 2.50, C 2.51"], "heights_over_the_clean_slab's_highest_atom_but_H_ang": [2.04], "largest_move_of_a_slab_atom_but_H_ang": 0.02, "bader_charge_e": 0.65, "atoms'_Hirshfeld_moments_muB": [5.5], "moment_of_the_cell_muB": 5.8, "work_function_eV": 3.48}}, "free_atom's_unpaired_electrons": {"r²SCAN+rVV10": 5.0, "PBEsol": 5.0, "rev-vdW-DF2": 5.0}, "clean_slab_in_r²SCAN+rVV10": {"work_function_eV": 4.27}, "other_runs": "Those of the lone adatom, the clean slab and the other references are in this pair's record of two atoms, and each smaller cluster's in its own.", "run_times": ["relaxations with a learned potential, and not DFT, 5 runs (55 atoms): 2 to 28 s each on one shared H100.", "search for a cluster's structures on the learned potential PET-MAD-S v1.6.0 (55 atoms): 518 s on 8 vCPUs (AMD EPYC).", "search for a cluster's structures on the learned potential PET-OMat-S v1.0.0 (55 atoms): 427 s on 8 vCPUs (AMD EPYC).", "r²SCAN+rVV10 points of a first look at a cluster, in the DFT code, 11 runs (55 atoms): 90 to 264 s each on 8 vCPUs (AMD EPYC, AMD EPYC 9755, Intel Xeon).", "r²SCAN+rVV10 points of a first look at a cluster (first steps chosen on PET-MAD-S v1.6.0, corrected to them), in the DFT code, 5 runs (55 atoms): 118 to 257 s each on 8 vCPUs (AMD EPYC, AMD EPYC 9755, Intel Xeon).", "r²SCAN+rVV10 points of a first look at a cluster (first steps chosen on PET-OMat-S v1.0.0, corrected to them), in the DFT code, 4 runs (55 atoms): 175 to 474 s each on 8 vCPUs (Intel Xeon).", "r²SCAN+rVV10 points that relax a cluster, in the DFT code, 6 runs (55 atoms): 112 to 3,912 s each on 8 vCPUs (AMD EPYC, Intel Xeon).", "r²SCAN+rVV10 points that relax a cluster (first steps chosen on PET-OMat-S v1.0.0, corrected to them), in the DFT code, 2 runs (55 atoms): 204 to 1,536 s each on 8 vCPUs (Intel Xeon).", "r²SCAN+rVV10 points that relax a cluster, with the search for lower states, in the DFT code, 5 runs (55 atoms): 611 to 2,884 s each on 16 vCPUs (AMD EPYC 9755, Intel Xeon, Intel Xeon 6975P-C).", "PBEsol points that relax a cluster, with the search for lower states, in the DFT code, 4 runs (55 atoms): 192 to 1,039 s each on 16 vCPUs (AMD EPYC, Intel Xeon).", "rev-vdW-DF2 points that relax a cluster, with the search for lower states, in the DFT code, 3 runs (55 atoms): 314 to 897 s each on 16 vCPUs (AMD EPYC, Intel Xeon).", "r²SCAN+rVV10 single points of a cluster lifted off its slab, with the search for lower states, in the DFT code, 2 runs (5 atoms): 359 to 710 s each on 8 vCPUs (AMD EPYC 9755, Intel Xeon)."]}